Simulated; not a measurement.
{"series": "Pairs of an interstitial H with a defect on a site of O in bixbyite In2O3, at the charge +3", "what_changes": "the partner", "about": "These values are gathered from the members' own records, and the series may have further members that aren't given here. A pair of members is compared in the methods that have both. The methods disagree on it if two put it in opposite orders, each by more than any stated margin, and it's otherwise too close to tell if one is within that margin. Signs are counted likewise. A percentage is null where the mean size is within the margin. Agreement between methods doesn't show that they're right.", "quantities": [{"quantity": "the relaxation volume with the Fermi level tied to the conduction band's edge, in Å³", "methods_and_checks": ["Plane-wave PAW DFT, from supercells' stresses, with each method on its own lattice. Against measurements, and as a share of their mean size, HSE06 missed the volumes of 12 dopants in Si, Ge, GaAs and diamond by 20% on average, the pressure shifts of 16 levels in Si, Ge, GaAs and InP by 19%, and the traceless dipoles of 6 defects in Si and diamond by 26%, with every clear sign right. Most of those levels' shifts are largely the band's own. No other host was checked, and so no oxide or nitride."], "members": [{"member": "N on a site of O", "note": "In the search this pair lay above its separated parts at every Fermi level, so it isn't bound, and would last only while they can't move.", "HSE06": 31.8, "DD-r²SCAN": 29.9, "r²SCAN": 29.6}, {"member": "a vacancy of O", "note": "In the search this pair lay above its separated parts at every Fermi level, so it isn't bound, and would last only while they can't move. This volume probably depends on the supercell.", "HSE06": 27.2, "DD-r²SCAN": 25.9, "r²SCAN": 25.9}], "agreement": {"margin": 0.7, "all methods": {"on_each_member's_sign": {"agree": 2, "disagree": 0}, "on_each_pair's_order": {"agree": 1, "disagree": 0}}, "DD-r²SCAN against HSE06": {"on_each_member's_sign": {"agree": 2, "disagree": 0}, "on_each_pair's_order": {"agree": 1, "disagree": 0}, "mean_difference": -1.6, "mean_absolute_difference_as_percent_of_the_mean_size": 5.4, "mean_absolute_difference_in_changes_between_members_as_percent_of_their_mean_size": 13.0}, "r²SCAN against HSE06": {"on_each_member's_sign": {"agree": 2, "disagree": 0}, "on_each_pair's_order": {"agree": 1, "disagree": 0}, "mean_difference": -1.75, "mean_absolute_difference_as_percent_of_the_mean_size": 5.9, "mean_absolute_difference_in_changes_between_members_as_percent_of_their_mean_size": 19.6}}}]}